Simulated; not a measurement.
{"formula": "Zr6AgAs2", "space_group": "P-62m", "property": "Bader charges", "method": {"name": "r²SCAN, with Bader's analysis of the density", "program": "our DFT code", "known_error": "In our tests on over 100 crystals, our DFT code's and VASP's mean charges of an element differed by 0.01 e in the median, and by about 0.3 e at most, in perchlorates, where our DFT code's match a calculation with all the electrons."}, "notes": ["Sites are numbered by element in the order of the structure's list, and are given only where an element's atoms differ by 0.05 e or more.", "A Bader charge is not an oxidation state: in a salt it's usually smaller, and in an alloy it also counts how the atoms share the space.", "Our own script averages the atoms' charges, and gives any maximum of the density on a bond between two like atoms of a non-metal or metalloid to those atoms.", "Electrons between the atoms, as in an electride, count as an atom's unless the density has a maximum there."], "structure": {"cell": {"a": 7.535, "c": 3.752}, "sites": [["Zr", "3f", 0.414, 0, 0], ["Zr", "3g", 0.7369, 0, 0.5], ["Ag", "1a", 0, 0, 0], ["As", "2d", "1/3", "2/3", 0.5]], "relaxed_in": "r²SCAN", "starting_structure": "a guess, made by putting other elements into a known structure and scaling its cell"}, "values": {"mean_charges_e": {"Zr": 0.96, "Ag": -2.0, "As": -1.88}, "charges_of_unlike_sites_e": {"Zr1": 0.9, "Zr2": 1.02}, "mean_basin_volumes_Å3": {"Zr": 18.0, "Ag": 24.7, "As": 25.8}}, "ground_state": {"method": "r²SCAN", "program": "our DFT code", "energy_above_hull_meV_per_atom": 109, "magnetic_order": "none"}, "run_times": {"this_property": ["Our DFT code, r²SCAN single point with Bader charges (9 atoms, 637 k-points): 37 s on 4 vCPUs (AMD EPYC)."]}}